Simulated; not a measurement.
{"series": "Local modes of v_As–H_i in zinc-blende AlAs, by charge", "what_changes": "the charge", "about": "These values are gathered from the members' own records, and the series may have further members that aren't given here. A pair of members is compared in the methods that have both. The methods disagree on it if two put it in opposite orders, each by more than any stated margin, and it's otherwise too close to tell if one is within that margin. Signs are counted likewise. A percentage is null where the mean size is within the margin. Agreement between methods doesn't show that they're right.", "quantities": [{"quantity": "the harmonic wavenumber of the highest local vibrational mode of the defect's light atoms and their neighbours, in cm⁻¹", "methods_and_checks": ["Plane-wave PAW DFT in VASP, by finite displacements, in cells of 64 to 224 sites. Each method relaxes the defect itself, on one fixed lattice. A mode counts as local only outside the host's phonon bands, so a defect with none may still vibrate faster than one whose mode lies in a gap between them. Another method's value is for the mode that is highest in r²SCAN, though it may not be that method's own highest. It's r²SCAN's value times their ratio, which may be from a smaller cell or fewer k-points. A small v is a vacancy. For modes of H, r²SCAN passed a check against 43 measured lines, mostly stretches, in Si, Ge, III–V and II–VI compounds and oxides. Taking the anharmonic fundamental where one is given, it was 3.3% off on average and 12% at worst, and its changes between defects in one host were 15% off, with the right sign in all 61 that were over 3%. Ten of those stretches have only a harmonic value, which was 5% too high on average. With the same anharmonic shifts, HSE06 was about 4% off (mostly too high), PBEsol 6% (mostly too low) and RPBE 3%."], "members": [{"member": "-2", "note": "In r²SCAN it lies 361% above the host's phonon bands. The light atom with the largest share is H (98%), which is nearest to Al at 1.62 Å and Al at 1.83 Å.", "r²SCAN": 1859.0, "HSE06": 1835.0, "PBEsol": 1787.0, "RPBE": 1829.0}, {"member": "-1", "note": "In r²SCAN it lies 326% above the host's phonon bands. The light atom with the largest share is H (98%), which is nearest to Al at 1.64 Å and Al at 1.87 Å.", "r²SCAN": 1718.0, "HSE06": 1714.0, "PBEsol": 1664.0, "RPBE": 1709.0}, {"member": "0", "note": "In r²SCAN it lies 172% above the host's phonon bands. The light atom with the largest share is H (99%), which is nearest to Al at 1.83 Å and Al at 1.84 Å. It's sensitive to the cell's size.", "r²SCAN": 1099.0, "PBEsol": 1146.0, "RPBE": 1162.0}, {"member": "+2", "note": "In r²SCAN it lies 280% above the host's phonon bands. The light atom with the largest share is H (97%), which is nearest to Al at 1.66 Å.", "r²SCAN": 1535.0, "HSE06": 1542.0, "PBEsol": 1414.0, "RPBE": 1460.0}], "agreement": {"margin": 10.0, "all methods": {"on_each_member's_sign": {"agree": 4, "disagree": 0}, "on_each_pair's_order": {"agree": 6, "disagree": 0}}, "PBEsol against r²SCAN": {"on_each_member's_sign": {"agree": 4, "disagree": 0}, "on_each_pair's_order": {"agree": 6, "disagree": 0}, "mean_difference": -50.0, "mean_absolute_difference_as_percent_of_the_mean_size": 4.7, "mean_absolute_difference_in_changes_between_members_as_percent_of_their_mean_size": 21.2}, "RPBE against r²SCAN": {"on_each_member's_sign": {"agree": 4, "disagree": 0}, "on_each_pair's_order": {"agree": 6, "disagree": 0}, "mean_difference": -12.8, "mean_absolute_difference_as_percent_of_the_mean_size": 2.8, "mean_absolute_difference_in_changes_between_members_as_percent_of_their_mean_size": 17.7}, "HSE06 against r²SCAN": {"on_each_member's_sign": {"agree": 3, "disagree": 0}, "on_each_pair's_order": {"agree": 3, "disagree": 0}, "mean_difference": -7.0, "mean_absolute_difference_as_percent_of_the_mean_size": 0.7, "mean_absolute_difference_in_changes_between_members_as_percent_of_their_mean_size": 9.6}}}]}